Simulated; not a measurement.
{"series": "Thermal ALD on CoSi(100) with Si2Cl6 and then H2", "what_changes": "the metal's precursor", "about": "These values are gathered from the members' own records, and the series may have further members that aren't given here. A pair of members is compared in the methods that have both. The methods disagree on it if two put it in opposite orders, each by more than any stated margin, and it's otherwise too close to tell if one is within that margin. Signs are counted likewise. A percentage is null where the mean size is within the margin. Agreement between methods doesn't show that they're right.", "quantities": [{"quantity": "the lowest temperature at which the film grows, limited or not, in K", "methods_and_checks": ["Our own mean-field simulations of thermal ALD on one face of the film, every 25 °C from 50 to 650 °C, with rate constants from plane-wave DFT: rev-vdW-DF2's structures and vibrations, and each functional's single points. Doses are 10 Pa of the precursor for 2 s and 100 Pa of each co-reactant for 10 s. optB88-vdW is close kin to rev-vdW-DF2, and RPBE has no dispersion, which can give a molecule a false barrier to landing. The model has only the film's own surface and buries free carbon only where a quantity says so, so it can miss the decomposition that ends a real window. It assumes that by-products never return, so that an uphill cycle can run, that a dose of Si or B limits itself, and that just one layer of a compound film can react in a cycle, and mixes freely. It also assumes that H and a co-reactant's own species don't crowd the precursor's, though in DFT's layers they do. Many windows rest on that, so a note gives rev-vdW-DF2's value with shared crowding where it differs. Each cycle has its own list of steps, whose choice can change a carbon-bearing precursor's growth hundreds of times, and decide whether there is any. A full layer can jam, since a step's products need their whole size in it, which can give a false lack of growth. Growth counts as the film's where it's near its composition, the precursor doesn't go on depositing with its residues, and no one foreign solid stays favoured, with over one atom a nm² of its foreign elements on the face, through all the doses (in unlimited growth, the precursor's) of the last cycle, or of most of the last ones where they swing. One usually is after some dose, so a real film may be impure. Growth doesn't count as self-limited where a longer dose of the precursor, or of a co-reactant with Al or Zn, was found to raise the deposit steeply, to several layers. All four functionals put every checked deposition from a halide, a carbonyl or RuO4 too far uphill, by about half of its enthalpy's mean size, so a lack of growth, or etching, may be false even where they agree. This model missed our pass mark against published processes (70% of each outcome right, and temperatures within 50 K, better than guessing their median and 75% in order). So did an earlier version, whose cases guided its changes. It ran at its own doses, on flat faces, and is fitted to no case, but wasn't built blind to any. Growth counted, self-limited or not, at any temperature that the paper tried, unless one foreign solid stayed favoured. The figures are rev-vdW-DF2's. Its new cases are too few for a pass. Of 6 processes that grew the metal, it grew it in 3, but all of those are just old cases with one more dose. In 6 that grew an oxide or a nitride, it grew no metal, but nothing else either. For 7 precursors, its temperatures of decomposition were a mean 219 K from the published ones (42% of the absolute temperature; +162 K with its sign), or 120 K (23%; +40 K) if their carbon can become graphite, against 85 K for guessing their median. Many of the published ones are only upper bounds, and one is disputed. On the old cases, which are no test of the changes, it grew the metal in 19 of the 24 that did (RPBE in 4, and rev-vdW-DF2 in 2 if every adsorbate crowds every other), and wrongly in 3 of the 11 that didn't. It was off by 78 K (16%; +58 K) in 18 lowest reported temperatures of growth, against 47 K for guessing, and by 267 K (50%; +255 K) in 8 of decomposition, or 126 K (24%; +37 K) with graphite, against 86 K. Temperatures outside 50 to 650 °C count as those ends, and without graphite 9 of the 15 precursors didn't decompose below 650 °C. Most of the processes that grew the metal burn the ligands of Ru, Rh or Ir, and none confirms the model's growth from a chloride, or of a silicide or an aluminide. The model also missed our pass mark on published processes for Co, Cu, Ni, Pt, W and four nitrides, with no silicide or aluminide among them. They were listed beforehand, but the model was then changed after runs on closely related cycles, and a few weren't calculated. In rev-vdW-DF2 it grew the metal in 13 of 15 that did (7 if every adsorbate crowds every other, and 4 in RPBE), though two of those were only a Cu precursor's own decomposition. The count stayed at 13 until more of nitrogen's steps were added, which made it 14, but that came after these results had been seen, so the gain is no test. It grew the metal in just 2 of 12 more that had been set aside as poorer tests. It grew a conducting nitride in 2 of 10 that did, and only from 450 °C. Of 28 that gave an oxide, another nitride or nothing, it wrongly grew the conductor in 11 (4 with that crowding), and nothing in 14. With O₂ or O₃ as the only co-reactant, all 12 processes of Co, Cu, Ni and W really gave oxides, but it gave the metal in 7. It was off by a mean 122 K (23% of the absolute temperature; +89 K with its sign) in 11 lowest reported temperatures of growth, most of all on the nitrides, against 79 K for guessing their median. In 11 temperatures of decomposition, many only bounds and none on Cu or Ni, it was off by 264 K (51%; +264 K), or 135 K (26%; +84 K) with graphite, against 66 K. Those figures count as 650 °C the 2 that didn't grow below that, and the 7 that didn't decompose (1 with graphite)."], "members": [{"member": "Co(CH2CHCH2)(CO)3", "note": "None up to 923 K in rev-vdW-DF2 and optB88-vdW. At 375 °C in r²SCAN+rVV10; 275 °C in RPBE the deposit's ratio of Si to Co is over an eighth off 1, so some or all of it is another silicide or the metal, though it counts as CoSi. Any metal from the precursor by itself grows at this compound face's rates, though it would soon cover the face, so such growth may be false. The precursor's carbon has no sink in the model's main runs, so any that stays shuts the face, and limits the growth by assumption. A lack of deposition by the precursor alone, or a window's upper end, is therefore no sign that it's stable. Only bare C atoms and chains become graphite, so any other fragments can jam the face, and delay that by over 100 K. Growth counts as self-limited at 375 to 425 °C in RPBE, though it's unlimited at a lower temperature. Only thresholds tell the two apart, so it may still rise in step with the dose.", "r²SCAN+rVV10": 648.0, "RPBE": 548.0}, {"member": "Co(CO)3(NO)", "note": "None up to 923 K in rev-vdW-DF2, r²SCAN+rVV10, optB88-vdW and RPBE. Any metal from the precursor by itself grows at this compound face's rates, though it would soon cover the face, so such growth may be false. The precursor's carbon has no sink in the model's main runs, so any that stays shuts the face, and limits the growth by assumption. A lack of deposition by the precursor alone, or a window's upper end, is therefore no sign that it's stable. Only bare C atoms and chains become graphite, so any other fragments can jam the face, and delay that by over 100 K. Growth counts as self-limited at 350 to 425 °C in optB88-vdW, but may not be saturated, since at up to 100 K less the deposit rises steeply with a longer dose. Such swings need the model's uniform layer, and may not be real. Near or below the simulated amounts of O*, DFT's layers rebuild the face or react, so their saturation is unsure, and a real face may go on reacting."}, {"member": "Co(Me-amd)2", "note": "None up to 923 K in rev-vdW-DF2, r²SCAN+rVV10, optB88-vdW and RPBE. Any metal from the precursor by itself grows at this compound face's rates, though it would soon cover the face, so such growth may be false. As the precursor lands, a ligand already lets go of much of its hold on the metal, so its binding includes that, and its first barriers aren't those of the whole molecule. Whether a search finds such a form is partly chance, and can make similar precursors' binding differ by over 2 eV. The precursor's carbon has no sink in the model's main runs, so any that stays shuts the face, and limits the growth by assumption. A lack of deposition by the precursor alone, or a window's upper end, is therefore no sign that it's stable. In the other limit, if its carbon can also become graphite with no barrier, which may be too easy, the precursor alone first goes on depositing at 50 °C in rev-vdW-DF2. Only bare C atoms and chains become graphite, so any other fragments can jam the face, and delay that by over 100 K. Each functional takes free Co(Me-amd)2 at its own lowest spin, with 1 unpaired electron in rev-vdW-DF2, but 3 in r²SCAN+rVV10. On the face they all began from rev-vdW-DF2's spin, so one that favours another may bind it too weakly, by up to several tenths of an eV."}, {"member": "Co(acac)2", "note": "None up to 923 K in rev-vdW-DF2, optB88-vdW and RPBE. How much of it would form wasn't calculated. Any metal from the precursor by itself grows at this compound face's rates, though it would soon cover the face, so such growth may be false. The precursor's carbon has no sink in the model's main runs, so any that stays shuts the face, and limits the growth by assumption. A lack of deposition by the precursor alone, or a window's upper end, is therefore no sign that it's stable. In the other limit, if its carbon can also become graphite with no barrier, which may be too easy, the precursor alone still stops up to 650 °C in rev-vdW-DF2. Other residues, or fragments that don't reach bare C, can still shut the face, so that is no sign of stability either. Each functional takes free Co(acac)2 at its own lowest spin, with 1 unpaired electron in rev-vdW-DF2, but 3 in r²SCAN+rVV10. On the face they all began from rev-vdW-DF2's spin, so one that favours another may bind it too weakly, by up to several tenths of an eV. At 275 °C in rev-vdW-DF2 the cycles don't settle, but swing, and their mean is given. Such swings need the model's uniform layer, and may not be real. In rev-vdW-DF2 at 350 °C a dose converts or removes nearly all of the main solid in the one layer within reach, so with a deeper reach it might go on."}, {"member": "Co(acac)3", "note": "None up to 923 K in optB88-vdW and RPBE. With shared crowding, none. How much of it would form wasn't calculated. At 325 °C rev-vdW-DF2 favours solid SiO2 after Co(acac)3, by 0.79 eV an atom; and C after Si2Cl6, by 0.70 eV an atom. The model keeps such atoms on top, for another dose to remove, so a real film may be less pure, or that solid. The precursor's carbon has no sink in the model's main runs, so any that stays shuts the face, and limits the growth by assumption. A lack of deposition by the precursor alone, or a window's upper end, is therefore no sign that it's stable. In the other limit, if its carbon can also become graphite with no barrier, which may be too easy, the precursor alone first goes on depositing at 325 °C in rev-vdW-DF2. Only bare C atoms and chains become graphite, so any other fragments can jam the face, and delay that by over 100 K. ", "rev-vdW-DF2": 598.0, "r²SCAN+rVV10": 673.0}, {"member": "Co(iPr-amd)2", "note": "None up to 923 K in rev-vdW-DF2, optB88-vdW and RPBE. How much of it would form wasn't calculated. At 300 °C in r²SCAN+rVV10 the deposit's ratio of Si to Co is over an eighth off 1, so some or all of it is another silicide or the metal, though it counts as CoSi. Any metal from the precursor by itself grows at this compound face's rates, though it would soon cover the face, so such growth may be false. As the precursor lands, a ligand already lets go of much of its hold on the metal, so its binding includes that, and its first barriers aren't those of the whole molecule. Whether a search finds such a form is partly chance, and can make similar precursors' binding differ by over 2 eV. The precursor's carbon has no sink in the model's main runs, so any that stays shuts the face, and limits the growth by assumption. A lack of deposition by the precursor alone, or a window's upper end, is therefore no sign that it's stable. In the other limit, if its carbon can also become graphite with no barrier, which may be too easy, the precursor alone first goes on depositing at 100 °C in rev-vdW-DF2. Only bare C atoms and chains become graphite, so any other fragments can jam the face, and delay that by over 100 K. Each functional takes free Co(iPr-amd)2 at its own lowest spin, with 1 unpaired electron in rev-vdW-DF2, but 3 in r²SCAN+rVV10 and 3 in RPBE. On the face they all began from rev-vdW-DF2's spin, so one that favours another may bind it too weakly, by up to several tenths of an eV. Only thresholds tell the two apart, so it may still rise in step with the dose. ", "r²SCAN+rVV10": 573.0}, {"member": "Co(iPr-dad)2", "note": "None up to 923 K in RPBE. With shared crowding, none. The cycles already deposit from 398 K in rev-vdW-DF2 (solid Si3N4), and only the favouring of that solid keeps this from counting. How much of it would form wasn't calculated. At 275 °C rev-vdW-DF2 favours solid C after Co(iPr-dad)2, by 0.93 eV an atom; and C after Si2Cl6, by 0.88 eV an atom. The model keeps such atoms on top, for another dose to remove, so a real film may be less pure, or that solid. At 275 to 325 °C in r²SCAN+rVV10 the deposit's ratio of Si to Co is over an eighth off 1, so some or all of it is another silicide or the metal, though it counts as CoSi. The precursor's carbon has no sink in the model's main runs, so any that stays shuts the face, and limits the growth by assumption. A lack of deposition by the precursor alone, or a window's upper end, is therefore no sign that it's stable. In the other limit, if its carbon can also become graphite with no barrier, which may be too easy, the precursor alone first goes on depositing at 275 °C in rev-vdW-DF2. Only bare C atoms and chains become graphite, so any other fragments can jam the face, and delay that by over 100 K.", "r²SCAN+rVV10": 548.0}, {"member": "Co(tmeda)Cl2", "note": "None up to 923 K in RPBE. With shared crowding, none. At 350 °C rev-vdW-DF2 favours solid C after Co(tmeda)Cl2, by 1.08 eV an atom; and C after Si2Cl6, by 0.94 eV an atom. The model keeps such atoms on top, for another dose to remove, so a real film may be less pure, or that solid. At 250 to 275 °C in r²SCAN+rVV10 the deposit's ratio of Si to Co is over an eighth off 1, so some or all of it is another silicide or the metal, though it counts as CoSi. Any metal from the precursor by itself grows at this compound face's rates, though it would soon cover the face, so such growth may be false. As the precursor lands, a ligand already lets go of much of its hold on the metal, so its binding includes that, and its first barriers aren't those of the whole molecule. Whether a search finds such a form is partly chance, and can make similar precursors' binding differ by over 2 eV. The precursor's carbon has no sink in the model's main runs, so any that stays shuts the face, and limits the growth by assumption. A lack of deposition by the precursor alone, or a window's upper end, is therefore no sign that it's stable. In the other limit, if its carbon can also become graphite with no barrier, which may be too easy, the precursor alone first goes on depositing at 525 °C in rev-vdW-DF2. Only bare C atoms and chains become graphite, so any other fragments can jam the face, and delay that by over 100 K. In rev-vdW-DF2 at 325 to 400 °C a dose converts or removes nearly all of the main solid in the one layer within reach, so with a deeper reach it might go on."}, {"member": "Co2(CO)8", "note": "None up to 923 K in rev-vdW-DF2, r²SCAN+rVV10, optB88-vdW and RPBE. Any metal from the precursor by itself grows at this compound face's rates, though it would soon cover the face, so such growth may be false. The precursor's carbon has no sink in the model's main runs, so any that stays shuts the face, and limits the growth by assumption. A lack of deposition by the precursor alone, or a window's upper end, is therefore no sign that it's stable. Only bare C atoms and chains become graphite, so any other fragments can jam the face, and delay that by over 100 K."}, {"member": "CoCl2", "note": "None up to 923 K in RPBE. With shared crowding, none. For this halide the functionals may err downhill. rev-vdW-DF2's enthalpy of 1/2 [CoCl2]2(g) → Co(s) + Cl2(g) at 25 °C is 0.99 eV, 40% under ωB97M-V's 1.66 (which uses the metal's measured sublimation), and optB88-vdW's is near it. So their growth, above all by the precursor alone, may be false or begin too cold. Any metal from the precursor by itself grows at this compound face's rates, though it would soon cover the face, so such growth may be false. The model doesn't let it, so any growth there may be false. Growth counts as self-limited at 375 to 600 °C in r²SCAN+rVV10, though it's unlimited at a lower temperature. Only thresholds tell the two apart, so it may still rise in step with the dose. In rev-vdW-DF2 at 250 to 400 °C a dose converts or removes nearly all of the main solid in the one layer within reach, so with a deeper reach it might go on."}, {"member": "CoCp(CO)2", "note": "None up to 923 K in optB88-vdW. With shared crowding, none. The cycles already deposit from 648 K in r²SCAN+rVV10 (solid SiC) and 548 K in optB88-vdW (solid SiC), and only the favouring of that solid keeps this from counting. How much of it would form wasn't calculated. At 300 °C rev-vdW-DF2 favours solid C after CoCp(CO)2, by 1.27 eV an atom; and C after Si2Cl6, by 1.41 eV an atom. The model keeps such atoms on top, for another dose to remove, so a real film may be less pure, or that solid. Any metal from the precursor by itself grows at this compound face's rates, though it would soon cover the face, so such growth may be false. The precursor's carbon has no sink in the model's main runs, so any that stays shuts the face, and limits the growth by assumption. A lack of deposition by the precursor alone, or a window's upper end, is therefore no sign that it's stable. In the other limit, if its carbon can also become graphite with no barrier, which may be too easy, the precursor alone first goes on depositing at 425 °C in rev-vdW-DF2. Only bare C atoms and chains become graphite, so any other fragments can jam the face, and delay that by over 100 K. ", "rev-vdW-DF2": 573.0}, {"member": "CoCp2", "note": "None up to 923 K in optB88-vdW and RPBE. The cycles already deposit from 548 K in optB88-vdW (solid SiC), and only the favouring of that solid keeps this from counting. How much of it would form wasn't calculated. At 325 °C rev-vdW-DF2 favours solid C after CoCp2, by 1.19 eV an atom; and C after Si2Cl6, by 1.37 eV an atom. The model keeps such atoms on top, for another dose to remove, so a real film may be less pure, or that solid. Any metal from the precursor by itself grows at this compound face's rates, though it would soon cover the face, so such growth may be false. The precursor's carbon has no sink in the model's main runs, so any that stays shuts the face, and limits the growth by assumption. A lack of deposition by the precursor alone, or a window's upper end, is therefore no sign that it's stable. In the other limit, if its carbon can also become graphite with no barrier, which may be too easy, the precursor alone first goes on depositing at 400 °C in rev-vdW-DF2. Only bare C atoms and chains become graphite, so any other fragments can jam the face, and delay that by over 100 K. ", "rev-vdW-DF2": 598.0, "r²SCAN+rVV10": 673.0}, {"member": "CoH(PF3)4", "note": "None up to 923 K in rev-vdW-DF2, r²SCAN+rVV10, optB88-vdW and RPBE. Any metal from the precursor by itself grows at this compound face's rates, though it would soon cover the face, so such growth may be false. In rev-vdW-DF2 at 350 °C a dose converts or removes nearly all of the main solid in the one layer within reach, so with a deeper reach it might go on."}]}, {"quantity": "the lowest temperature at which the precursor by itself goes on depositing its metal, or a carbide, nitride, oxide or phosphide of it, in K", "methods_and_checks": ["Our own mean-field simulations of thermal ALD on one face of the film, every 25 °C from 50 to 650 °C, with rate constants from plane-wave DFT: rev-vdW-DF2's structures and vibrations, and each functional's single points. Doses are 10 Pa of the precursor for 2 s and 100 Pa of each co-reactant for 10 s. optB88-vdW is close kin to rev-vdW-DF2, and RPBE has no dispersion, which can give a molecule a false barrier to landing. The model has only the film's own surface and buries free carbon only where a quantity says so, so it can miss the decomposition that ends a real window. It assumes that by-products never return, so that an uphill cycle can run, that a dose of Si or B limits itself, and that just one layer of a compound film can react in a cycle, and mixes freely. It also assumes that H and a co-reactant's own species don't crowd the precursor's, though in DFT's layers they do. Many windows rest on that, so a note gives rev-vdW-DF2's value with shared crowding where it differs. Each cycle has its own list of steps, whose choice can change a carbon-bearing precursor's growth hundreds of times, and decide whether there is any. A full layer can jam, since a step's products need their whole size in it, which can give a false lack of growth. Growth counts as the film's where it's near its composition, the precursor doesn't go on depositing with its residues, and no one foreign solid stays favoured, with over one atom a nm² of its foreign elements on the face, through all the doses (in unlimited growth, the precursor's) of the last cycle, or of most of the last ones where they swing. One usually is after some dose, so a real film may be impure. Growth doesn't count as self-limited where a longer dose of the precursor, or of a co-reactant with Al or Zn, was found to raise the deposit steeply, to several layers. All four functionals put every checked deposition from a halide, a carbonyl or RuO4 too far uphill, by about half of its enthalpy's mean size, so a lack of growth, or etching, may be false even where they agree. This model missed our pass mark against published processes (70% of each outcome right, and temperatures within 50 K, better than guessing their median and 75% in order). So did an earlier version, whose cases guided its changes. It ran at its own doses, on flat faces, and is fitted to no case, but wasn't built blind to any. Growth counted, self-limited or not, at any temperature that the paper tried, unless one foreign solid stayed favoured. The figures are rev-vdW-DF2's. Its new cases are too few for a pass. Of 6 processes that grew the metal, it grew it in 3, but all of those are just old cases with one more dose. In 6 that grew an oxide or a nitride, it grew no metal, but nothing else either. For 7 precursors, its temperatures of decomposition were a mean 219 K from the published ones (42% of the absolute temperature; +162 K with its sign), or 120 K (23%; +40 K) if their carbon can become graphite, against 85 K for guessing their median. Many of the published ones are only upper bounds, and one is disputed. On the old cases, which are no test of the changes, it grew the metal in 19 of the 24 that did (RPBE in 4, and rev-vdW-DF2 in 2 if every adsorbate crowds every other), and wrongly in 3 of the 11 that didn't. It was off by 78 K (16%; +58 K) in 18 lowest reported temperatures of growth, against 47 K for guessing, and by 267 K (50%; +255 K) in 8 of decomposition, or 126 K (24%; +37 K) with graphite, against 86 K. Temperatures outside 50 to 650 °C count as those ends, and without graphite 9 of the 15 precursors didn't decompose below 650 °C. Most of the processes that grew the metal burn the ligands of Ru, Rh or Ir, and none confirms the model's growth from a chloride, or of a silicide or an aluminide. The model also missed our pass mark on published processes for Co, Cu, Ni, Pt, W and four nitrides, with no silicide or aluminide among them. They were listed beforehand, but the model was then changed after runs on closely related cycles, and a few weren't calculated. In rev-vdW-DF2 it grew the metal in 13 of 15 that did (7 if every adsorbate crowds every other, and 4 in RPBE), though two of those were only a Cu precursor's own decomposition. The count stayed at 13 until more of nitrogen's steps were added, which made it 14, but that came after these results had been seen, so the gain is no test. It grew the metal in just 2 of 12 more that had been set aside as poorer tests. It grew a conducting nitride in 2 of 10 that did, and only from 450 °C. Of 28 that gave an oxide, another nitride or nothing, it wrongly grew the conductor in 11 (4 with that crowding), and nothing in 14. With O₂ or O₃ as the only co-reactant, all 12 processes of Co, Cu, Ni and W really gave oxides, but it gave the metal in 7. It was off by a mean 122 K (23% of the absolute temperature; +89 K with its sign) in 11 lowest reported temperatures of growth, most of all on the nitrides, against 79 K for guessing their median. In 11 temperatures of decomposition, many only bounds and none on Cu or Ni, it was off by 264 K (51%; +264 K), or 135 K (26%; +84 K) with graphite, against 66 K. Those figures count as 650 °C the 2 that didn't grow below that, and the 7 that didn't decompose (1 with graphite)."], "members": [{"member": "Co(CH2CHCH2)(CO)3", "note": "Any metal from the precursor by itself grows at this compound face's rates, though it would soon cover the face, so such growth may be false. The precursor's carbon has no sink in the model's main runs, so any that stays shuts the face, and limits the growth by assumption. A lack of deposition by the precursor alone, or a window's upper end, is therefore no sign that it's stable. Only bare C atoms and chains become graphite, so any other fragments can jam the face, and delay that by over 100 K.", "rev-vdW-DF2": 548.0, "r²SCAN+rVV10": 673.0, "RPBE": 548.0}, {"member": "Co(CO)3(NO)", "note": "Any metal from the precursor by itself grows at this compound face's rates, though it would soon cover the face, so such growth may be false. The precursor's carbon has no sink in the model's main runs, so any that stays shuts the face, and limits the growth by assumption. A lack of deposition by the precursor alone, or a window's upper end, is therefore no sign that it's stable. Only bare C atoms and chains become graphite, so any other fragments can jam the face, and delay that by over 100 K. Near or below the simulated amounts of O*, DFT's layers rebuild the face or react, so their saturation is unsure, and a real face may go on reacting.", "RPBE": 598.0}, {"member": "Co(Me-amd)2", "note": "Perhaps lower in rev-vdW-DF2, optB88-vdW and RPBE. With shared crowding, 348 K. Any metal from the precursor by itself grows at this compound face's rates, though it would soon cover the face, so such growth may be false. As the precursor lands, a ligand already lets go of much of its hold on the metal, so its binding includes that, and its first barriers aren't those of the whole molecule. Whether a search finds such a form is partly chance, and can make similar precursors' binding differ by over 2 eV. The precursor's carbon has no sink in the model's main runs, so any that stays shuts the face, and limits the growth by assumption. A lack of deposition by the precursor alone, or a window's upper end, is therefore no sign that it's stable. In the other limit, if its carbon can also become graphite with no barrier, which may be too easy, the precursor alone first goes on depositing at 50 °C in rev-vdW-DF2. Only bare C atoms and chains become graphite, so any other fragments can jam the face, and delay that by over 100 K. Each functional takes free Co(Me-amd)2 at its own lowest spin, with 1 unpaired electron in rev-vdW-DF2, but 3 in r²SCAN+rVV10. On the face they all began from rev-vdW-DF2's spin, so one that favours another may bind it too weakly, by up to several tenths of an eV.", "rev-vdW-DF2": 323.0, "optB88-vdW": 323.0, "RPBE": 323.0}, {"member": "Co(acac)2", "note": "No temperature can be given in r²SCAN+rVV10, optB88-vdW and RPBE. With shared crowding, 648 K. Any metal from the precursor by itself grows at this compound face's rates, though it would soon cover the face, so such growth may be false. The precursor's carbon has no sink in the model's main runs, so any that stays shuts the face, and limits the growth by assumption. A lack of deposition by the precursor alone, or a window's upper end, is therefore no sign that it's stable. In the other limit, if its carbon can also become graphite with no barrier, which may be too easy, the precursor alone still stops up to 650 °C in rev-vdW-DF2. Other residues, or fragments that don't reach bare C, can still shut the face, so that is no sign of stability either. Each functional takes free Co(acac)2 at its own lowest spin, with 1 unpaired electron in rev-vdW-DF2, but 3 in r²SCAN+rVV10. On the face they all began from rev-vdW-DF2's spin, so one that favours another may bind it too weakly, by up to several tenths of an eV.", "rev-vdW-DF2": 773.0}, {"member": "Co(acac)3", "note": "No temperature can be given in rev-vdW-DF2, r²SCAN+rVV10, optB88-vdW and RPBE. The precursor's carbon has no sink in the model's main runs, so any that stays shuts the face, and limits the growth by assumption. A lack of deposition by the precursor alone, or a window's upper end, is therefore no sign that it's stable. In the other limit, if its carbon can also become graphite with no barrier, which may be too easy, the precursor alone first goes on depositing at 325 °C in rev-vdW-DF2. Only bare C atoms and chains become graphite, so any other fragments can jam the face, and delay that by over 100 K."}, {"member": "Co(iPr-amd)2", "note": "No temperature can be given in r²SCAN+rVV10 and RPBE. Any metal from the precursor by itself grows at this compound face's rates, though it would soon cover the face, so such growth may be false. As the precursor lands, a ligand already lets go of much of its hold on the metal, so its binding includes that, and its first barriers aren't those of the whole molecule. Whether a search finds such a form is partly chance, and can make similar precursors' binding differ by over 2 eV. The precursor's carbon has no sink in the model's main runs, so any that stays shuts the face, and limits the growth by assumption. A lack of deposition by the precursor alone, or a window's upper end, is therefore no sign that it's stable. In the other limit, if its carbon can also become graphite with no barrier, which may be too easy, the precursor alone first goes on depositing at 100 °C in rev-vdW-DF2. Only bare C atoms and chains become graphite, so any other fragments can jam the face, and delay that by over 100 K. Each functional takes free Co(iPr-amd)2 at its own lowest spin, with 1 unpaired electron in rev-vdW-DF2, but 3 in r²SCAN+rVV10 and 3 in RPBE. On the face they all began from rev-vdW-DF2's spin, so one that favours another may bind it too weakly, by up to several tenths of an eV.", "rev-vdW-DF2": 373.0, "optB88-vdW": 598.0}, {"member": "Co(iPr-dad)2", "note": "No temperature can be given in rev-vdW-DF2, r²SCAN+rVV10, optB88-vdW and RPBE. With shared crowding, 898 K. The precursor's carbon has no sink in the model's main runs, so any that stays shuts the face, and limits the growth by assumption. A lack of deposition by the precursor alone, or a window's upper end, is therefore no sign that it's stable. In the other limit, if its carbon can also become graphite with no barrier, which may be too easy, the precursor alone first goes on depositing at 275 °C in rev-vdW-DF2. Only bare C atoms and chains become graphite, so any other fragments can jam the face, and delay that by over 100 K."}, {"member": "Co(tmeda)Cl2", "note": "No temperature can be given in r²SCAN+rVV10 and RPBE. Any metal from the precursor by itself grows at this compound face's rates, though it would soon cover the face, so such growth may be false. As the precursor lands, a ligand already lets go of much of its hold on the metal, so its binding includes that, and its first barriers aren't those of the whole molecule. Whether a search finds such a form is partly chance, and can make similar precursors' binding differ by over 2 eV. The precursor's carbon has no sink in the model's main runs, so any that stays shuts the face, and limits the growth by assumption. A lack of deposition by the precursor alone, or a window's upper end, is therefore no sign that it's stable. In the other limit, if its carbon can also become graphite with no barrier, which may be too easy, the precursor alone first goes on depositing at 525 °C in rev-vdW-DF2. Only bare C atoms and chains become graphite, so any other fragments can jam the face, and delay that by over 100 K.", "rev-vdW-DF2": 798.0, "optB88-vdW": 823.0}, {"member": "Co2(CO)8", "note": "Perhaps lower in RPBE. Any metal from the precursor by itself grows at this compound face's rates, though it would soon cover the face, so such growth may be false. The precursor's carbon has no sink in the model's main runs, so any that stays shuts the face, and limits the growth by assumption. A lack of deposition by the precursor alone, or a window's upper end, is therefore no sign that it's stable. Only bare C atoms and chains become graphite, so any other fragments can jam the face, and delay that by over 100 K.", "rev-vdW-DF2": 398.0, "r²SCAN+rVV10": 398.0, "optB88-vdW": 398.0, "RPBE": 323.0}, {"member": "CoCl2", "note": "None up to 923 K in r²SCAN+rVV10 and RPBE. For this halide the functionals may err downhill. rev-vdW-DF2's enthalpy of 1/2 [CoCl2]2(g) → Co(s) + Cl2(g) at 25 °C is 0.99 eV, 40% under ωB97M-V's 1.66 (which uses the metal's measured sublimation), and optB88-vdW's is near it. So their growth, above all by the precursor alone, may be false or begin too cold. Any metal from the precursor by itself grows at this compound face's rates, though it would soon cover the face, so such growth may be false. The model doesn't let it, so any growth there may be false.", "optB88-vdW": 648.0}, {"member": "CoCp(CO)2", "note": "No temperature can be given in r²SCAN+rVV10 and RPBE. With shared crowding, 748 K. Any metal from the precursor by itself grows at this compound face's rates, though it would soon cover the face, so such growth may be false. The precursor's carbon has no sink in the model's main runs, so any that stays shuts the face, and limits the growth by assumption. A lack of deposition by the precursor alone, or a window's upper end, is therefore no sign that it's stable. In the other limit, if its carbon can also become graphite with no barrier, which may be too easy, the precursor alone first goes on depositing at 425 °C in rev-vdW-DF2. Only bare C atoms and chains become graphite, so any other fragments can jam the face, and delay that by over 100 K.", "rev-vdW-DF2": 848.0, "optB88-vdW": 748.0}, {"member": "CoCp2", "note": "No temperature can be given in rev-vdW-DF2, r²SCAN+rVV10 and RPBE. With shared crowding, 723 K. Any metal from the precursor by itself grows at this compound face's rates, though it would soon cover the face, so such growth may be false. The precursor's carbon has no sink in the model's main runs, so any that stays shuts the face, and limits the growth by assumption. A lack of deposition by the precursor alone, or a window's upper end, is therefore no sign that it's stable. In the other limit, if its carbon can also become graphite with no barrier, which may be too easy, the precursor alone first goes on depositing at 400 °C in rev-vdW-DF2. Only bare C atoms and chains become graphite, so any other fragments can jam the face, and delay that by over 100 K.", "optB88-vdW": 798.0}, {"member": "CoH(PF3)4", "note": "None up to 923 K in RPBE. With shared crowding, 873 K. Any metal from the precursor by itself grows at this compound face's rates, though it would soon cover the face, so such growth may be false.", "rev-vdW-DF2": 823.0, "r²SCAN+rVV10": 798.0, "optB88-vdW": 748.0}]}, {"quantity": "the lowest temperature at which one dose of the precursor by itself leaves a C atom a nm² in broken ligands, in K", "methods_and_checks": ["Our own mean-field simulations of thermal ALD on one face of the film, every 25 °C from 50 to 650 °C, with rate constants from plane-wave DFT: rev-vdW-DF2's structures and vibrations, and each functional's single points. Doses are 10 Pa of the precursor for 2 s and 100 Pa of each co-reactant for 10 s. optB88-vdW is close kin to rev-vdW-DF2, and RPBE has no dispersion, which can give a molecule a false barrier to landing. The model has only the film's own surface and buries free carbon only where a quantity says so, so it can miss the decomposition that ends a real window. It assumes that by-products never return, so that an uphill cycle can run, that a dose of Si or B limits itself, and that just one layer of a compound film can react in a cycle, and mixes freely. It also assumes that H and a co-reactant's own species don't crowd the precursor's, though in DFT's layers they do. Many windows rest on that, so a note gives rev-vdW-DF2's value with shared crowding where it differs. Each cycle has its own list of steps, whose choice can change a carbon-bearing precursor's growth hundreds of times, and decide whether there is any. A full layer can jam, since a step's products need their whole size in it, which can give a false lack of growth. Growth counts as the film's where it's near its composition, the precursor doesn't go on depositing with its residues, and no one foreign solid stays favoured, with over one atom a nm² of its foreign elements on the face, through all the doses (in unlimited growth, the precursor's) of the last cycle, or of most of the last ones where they swing. One usually is after some dose, so a real film may be impure. Growth doesn't count as self-limited where a longer dose of the precursor, or of a co-reactant with Al or Zn, was found to raise the deposit steeply, to several layers. All four functionals put every checked deposition from a halide, a carbonyl or RuO4 too far uphill, by about half of its enthalpy's mean size, so a lack of growth, or etching, may be false even where they agree. This model missed our pass mark against published processes (70% of each outcome right, and temperatures within 50 K, better than guessing their median and 75% in order). So did an earlier version, whose cases guided its changes. It ran at its own doses, on flat faces, and is fitted to no case, but wasn't built blind to any. Growth counted, self-limited or not, at any temperature that the paper tried, unless one foreign solid stayed favoured. The figures are rev-vdW-DF2's. Its new cases are too few for a pass. Of 6 processes that grew the metal, it grew it in 3, but all of those are just old cases with one more dose. In 6 that grew an oxide or a nitride, it grew no metal, but nothing else either. For 7 precursors, its temperatures of decomposition were a mean 219 K from the published ones (42% of the absolute temperature; +162 K with its sign), or 120 K (23%; +40 K) if their carbon can become graphite, against 85 K for guessing their median. Many of the published ones are only upper bounds, and one is disputed. On the old cases, which are no test of the changes, it grew the metal in 19 of the 24 that did (RPBE in 4, and rev-vdW-DF2 in 2 if every adsorbate crowds every other), and wrongly in 3 of the 11 that didn't. It was off by 78 K (16%; +58 K) in 18 lowest reported temperatures of growth, against 47 K for guessing, and by 267 K (50%; +255 K) in 8 of decomposition, or 126 K (24%; +37 K) with graphite, against 86 K. Temperatures outside 50 to 650 °C count as those ends, and without graphite 9 of the 15 precursors didn't decompose below 650 °C. Most of the processes that grew the metal burn the ligands of Ru, Rh or Ir, and none confirms the model's growth from a chloride, or of a silicide or an aluminide. The model also missed our pass mark on published processes for Co, Cu, Ni, Pt, W and four nitrides, with no silicide or aluminide among them. They were listed beforehand, but the model was then changed after runs on closely related cycles, and a few weren't calculated. In rev-vdW-DF2 it grew the metal in 13 of 15 that did (7 if every adsorbate crowds every other, and 4 in RPBE), though two of those were only a Cu precursor's own decomposition. The count stayed at 13 until more of nitrogen's steps were added, which made it 14, but that came after these results had been seen, so the gain is no test. It grew the metal in just 2 of 12 more that had been set aside as poorer tests. It grew a conducting nitride in 2 of 10 that did, and only from 450 °C. Of 28 that gave an oxide, another nitride or nothing, it wrongly grew the conductor in 11 (4 with that crowding), and nothing in 14. With O₂ or O₃ as the only co-reactant, all 12 processes of Co, Cu, Ni and W really gave oxides, but it gave the metal in 7. It was off by a mean 122 K (23% of the absolute temperature; +89 K with its sign) in 11 lowest reported temperatures of growth, most of all on the nitrides, against 79 K for guessing their median. In 11 temperatures of decomposition, many only bounds and none on Cu or Ni, it was off by 264 K (51%; +264 K), or 135 K (26%; +84 K) with graphite, against 66 K. Those figures count as 650 °C the 2 that didn't grow below that, and the 7 that didn't decompose (1 with graphite)."], "members": [{"member": "Co(CH2CHCH2)(CO)3", "note": "Any metal from the precursor by itself grows at this compound face's rates, though it would soon cover the face, so such growth may be false. The precursor's carbon has no sink in the model's main runs, so any that stays shuts the face, and limits the growth by assumption. A lack of deposition by the precursor alone, or a window's upper end, is therefore no sign that it's stable. Only bare C atoms and chains become graphite, so any other fragments can jam the face, and delay that by over 100 K.", "rev-vdW-DF2": 398.0, "optB88-vdW": 398.0, "RPBE": 398.0}, {"member": "Co(CO)3(NO)", "note": "None up to 923 K in rev-vdW-DF2, r²SCAN+rVV10, optB88-vdW and RPBE. Any metal from the precursor by itself grows at this compound face's rates, though it would soon cover the face, so such growth may be false. The precursor's carbon has no sink in the model's main runs, so any that stays shuts the face, and limits the growth by assumption. A lack of deposition by the precursor alone, or a window's upper end, is therefore no sign that it's stable. Only bare C atoms and chains become graphite, so any other fragments can jam the face, and delay that by over 100 K. Near or below the simulated amounts of O*, DFT's layers rebuild the face or react, so their saturation is unsure, and a real face may go on reacting."}, {"member": "Co(Me-amd)2", "note": "Perhaps lower in rev-vdW-DF2, r²SCAN+rVV10 and optB88-vdW. Any metal from the precursor by itself grows at this compound face's rates, though it would soon cover the face, so such growth may be false. As the precursor lands, a ligand already lets go of much of its hold on the metal, so its binding includes that, and its first barriers aren't those of the whole molecule. Whether a search finds such a form is partly chance, and can make similar precursors' binding differ by over 2 eV. The precursor's carbon has no sink in the model's main runs, so any that stays shuts the face, and limits the growth by assumption. A lack of deposition by the precursor alone, or a window's upper end, is therefore no sign that it's stable. In the other limit, if its carbon can also become graphite with no barrier, which may be too easy, the precursor alone first goes on depositing at 50 °C in rev-vdW-DF2. Only bare C atoms and chains become graphite, so any other fragments can jam the face, and delay that by over 100 K. Each functional takes free Co(Me-amd)2 at its own lowest spin, with 1 unpaired electron in rev-vdW-DF2, but 3 in r²SCAN+rVV10. On the face they all began from rev-vdW-DF2's spin, so one that favours another may bind it too weakly, by up to several tenths of an eV.", "rev-vdW-DF2": 323.0, "r²SCAN+rVV10": 323.0, "optB88-vdW": 323.0, "RPBE": 348.0}, {"member": "Co(acac)2", "note": "None up to 923 K in RPBE. Perhaps lower in rev-vdW-DF2, r²SCAN+rVV10 and optB88-vdW. Any metal from the precursor by itself grows at this compound face's rates, though it would soon cover the face, so such growth may be false. The precursor's carbon has no sink in the model's main runs, so any that stays shuts the face, and limits the growth by assumption. A lack of deposition by the precursor alone, or a window's upper end, is therefore no sign that it's stable. In the other limit, if its carbon can also become graphite with no barrier, which may be too easy, the precursor alone still stops up to 650 °C in rev-vdW-DF2. Other residues, or fragments that don't reach bare C, can still shut the face, so that is no sign of stability either. Each functional takes free Co(acac)2 at its own lowest spin, with 1 unpaired electron in rev-vdW-DF2, but 3 in r²SCAN+rVV10. On the face they all began from rev-vdW-DF2's spin, so one that favours another may bind it too weakly, by up to several tenths of an eV.", "rev-vdW-DF2": 323.0, "r²SCAN+rVV10": 323.0, "optB88-vdW": 323.0}, {"member": "Co(acac)3", "note": "None up to 923 K in RPBE. Perhaps lower in rev-vdW-DF2, r²SCAN+rVV10 and optB88-vdW. The precursor's carbon has no sink in the model's main runs, so any that stays shuts the face, and limits the growth by assumption. A lack of deposition by the precursor alone, or a window's upper end, is therefore no sign that it's stable. In the other limit, if its carbon can also become graphite with no barrier, which may be too easy, the precursor alone first goes on depositing at 325 °C in rev-vdW-DF2. Only bare C atoms and chains become graphite, so any other fragments can jam the face, and delay that by over 100 K.", "rev-vdW-DF2": 323.0, "r²SCAN+rVV10": 323.0, "optB88-vdW": 323.0}, {"member": "Co(iPr-amd)2", "note": "None up to 923 K in RPBE. Perhaps lower in rev-vdW-DF2, r²SCAN+rVV10 and optB88-vdW. Any metal from the precursor by itself grows at this compound face's rates, though it would soon cover the face, so such growth may be false. As the precursor lands, a ligand already lets go of much of its hold on the metal, so its binding includes that, and its first barriers aren't those of the whole molecule. Whether a search finds such a form is partly chance, and can make similar precursors' binding differ by over 2 eV. The precursor's carbon has no sink in the model's main runs, so any that stays shuts the face, and limits the growth by assumption. A lack of deposition by the precursor alone, or a window's upper end, is therefore no sign that it's stable. In the other limit, if its carbon can also become graphite with no barrier, which may be too easy, the precursor alone first goes on depositing at 100 °C in rev-vdW-DF2. Only bare C atoms and chains become graphite, so any other fragments can jam the face, and delay that by over 100 K. Each functional takes free Co(iPr-amd)2 at its own lowest spin, with 1 unpaired electron in rev-vdW-DF2, but 3 in r²SCAN+rVV10 and 3 in RPBE. On the face they all began from rev-vdW-DF2's spin, so one that favours another may bind it too weakly, by up to several tenths of an eV.", "rev-vdW-DF2": 323.0, "r²SCAN+rVV10": 323.0, "optB88-vdW": 323.0}, {"member": "Co(iPr-dad)2", "note": "None up to 923 K in RPBE. Perhaps lower in rev-vdW-DF2, r²SCAN+rVV10 and optB88-vdW. The precursor's carbon has no sink in the model's main runs, so any that stays shuts the face, and limits the growth by assumption. A lack of deposition by the precursor alone, or a window's upper end, is therefore no sign that it's stable. In the other limit, if its carbon can also become graphite with no barrier, which may be too easy, the precursor alone first goes on depositing at 275 °C in rev-vdW-DF2. Only bare C atoms and chains become graphite, so any other fragments can jam the face, and delay that by over 100 K.", "rev-vdW-DF2": 323.0, "r²SCAN+rVV10": 323.0, "optB88-vdW": 323.0}, {"member": "Co(tmeda)Cl2", "note": "None up to 923 K in RPBE. Any metal from the precursor by itself grows at this compound face's rates, though it would soon cover the face, so such growth may be false. As the precursor lands, a ligand already lets go of much of its hold on the metal, so its binding includes that, and its first barriers aren't those of the whole molecule. Whether a search finds such a form is partly chance, and can make similar precursors' binding differ by over 2 eV. The precursor's carbon has no sink in the model's main runs, so any that stays shuts the face, and limits the growth by assumption. A lack of deposition by the precursor alone, or a window's upper end, is therefore no sign that it's stable. In the other limit, if its carbon can also become graphite with no barrier, which may be too easy, the precursor alone first goes on depositing at 525 °C in rev-vdW-DF2. Only bare C atoms and chains become graphite, so any other fragments can jam the face, and delay that by over 100 K."}, {"member": "Co2(CO)8", "note": "None up to 923 K in rev-vdW-DF2, r²SCAN+rVV10, optB88-vdW and RPBE. Any metal from the precursor by itself grows at this compound face's rates, though it would soon cover the face, so such growth may be false. The precursor's carbon has no sink in the model's main runs, so any that stays shuts the face, and limits the growth by assumption. A lack of deposition by the precursor alone, or a window's upper end, is therefore no sign that it's stable. Only bare C atoms and chains become graphite, so any other fragments can jam the face, and delay that by over 100 K."}, {"member": "CoCp(CO)2", "note": "Perhaps lower in rev-vdW-DF2, r²SCAN+rVV10, optB88-vdW and RPBE. Any metal from the precursor by itself grows at this compound face's rates, though it would soon cover the face, so such growth may be false. The precursor's carbon has no sink in the model's main runs, so any that stays shuts the face, and limits the growth by assumption. A lack of deposition by the precursor alone, or a window's upper end, is therefore no sign that it's stable. In the other limit, if its carbon can also become graphite with no barrier, which may be too easy, the precursor alone first goes on depositing at 425 °C in rev-vdW-DF2. Only bare C atoms and chains become graphite, so any other fragments can jam the face, and delay that by over 100 K.", "rev-vdW-DF2": 323.0, "r²SCAN+rVV10": 323.0, "optB88-vdW": 323.0, "RPBE": 323.0}, {"member": "CoCp2", "note": "Perhaps lower in rev-vdW-DF2, r²SCAN+rVV10 and optB88-vdW. Any metal from the precursor by itself grows at this compound face's rates, though it would soon cover the face, so such growth may be false. The precursor's carbon has no sink in the model's main runs, so any that stays shuts the face, and limits the growth by assumption. A lack of deposition by the precursor alone, or a window's upper end, is therefore no sign that it's stable. In the other limit, if its carbon can also become graphite with no barrier, which may be too easy, the precursor alone first goes on depositing at 400 °C in rev-vdW-DF2. Only bare C atoms and chains become graphite, so any other fragments can jam the face, and delay that by over 100 K.", "rev-vdW-DF2": 323.0, "r²SCAN+rVV10": 323.0, "optB88-vdW": 323.0, "RPBE": 848.0}]}, {"quantity": "the lowest temperature at which the precursor by itself goes on depositing if its carbon can also become graphite with no barrier, in K", "methods_and_checks": ["Our own mean-field simulations of thermal ALD on one face of the film, every 25 °C from 50 to 650 °C, with rate constants from plane-wave DFT: rev-vdW-DF2's structures and vibrations, and each functional's single points. Doses are 10 Pa of the precursor for 2 s and 100 Pa of each co-reactant for 10 s. optB88-vdW is close kin to rev-vdW-DF2, and RPBE has no dispersion, which can give a molecule a false barrier to landing. The model has only the film's own surface and buries free carbon only where a quantity says so, so it can miss the decomposition that ends a real window. It assumes that by-products never return, so that an uphill cycle can run, that a dose of Si or B limits itself, and that just one layer of a compound film can react in a cycle, and mixes freely. It also assumes that H and a co-reactant's own species don't crowd the precursor's, though in DFT's layers they do. Many windows rest on that, so a note gives rev-vdW-DF2's value with shared crowding where it differs. Each cycle has its own list of steps, whose choice can change a carbon-bearing precursor's growth hundreds of times, and decide whether there is any. A full layer can jam, since a step's products need their whole size in it, which can give a false lack of growth. Growth counts as the film's where it's near its composition, the precursor doesn't go on depositing with its residues, and no one foreign solid stays favoured, with over one atom a nm² of its foreign elements on the face, through all the doses (in unlimited growth, the precursor's) of the last cycle, or of most of the last ones where they swing. One usually is after some dose, so a real film may be impure. Growth doesn't count as self-limited where a longer dose of the precursor, or of a co-reactant with Al or Zn, was found to raise the deposit steeply, to several layers. All four functionals put every checked deposition from a halide, a carbonyl or RuO4 too far uphill, by about half of its enthalpy's mean size, so a lack of growth, or etching, may be false even where they agree. This model missed our pass mark against published processes (70% of each outcome right, and temperatures within 50 K, better than guessing their median and 75% in order). So did an earlier version, whose cases guided its changes. It ran at its own doses, on flat faces, and is fitted to no case, but wasn't built blind to any. Growth counted, self-limited or not, at any temperature that the paper tried, unless one foreign solid stayed favoured. The figures are rev-vdW-DF2's. Its new cases are too few for a pass. Of 6 processes that grew the metal, it grew it in 3, but all of those are just old cases with one more dose. In 6 that grew an oxide or a nitride, it grew no metal, but nothing else either. For 7 precursors, its temperatures of decomposition were a mean 219 K from the published ones (42% of the absolute temperature; +162 K with its sign), or 120 K (23%; +40 K) if their carbon can become graphite, against 85 K for guessing their median. Many of the published ones are only upper bounds, and one is disputed. On the old cases, which are no test of the changes, it grew the metal in 19 of the 24 that did (RPBE in 4, and rev-vdW-DF2 in 2 if every adsorbate crowds every other), and wrongly in 3 of the 11 that didn't. It was off by 78 K (16%; +58 K) in 18 lowest reported temperatures of growth, against 47 K for guessing, and by 267 K (50%; +255 K) in 8 of decomposition, or 126 K (24%; +37 K) with graphite, against 86 K. Temperatures outside 50 to 650 °C count as those ends, and without graphite 9 of the 15 precursors didn't decompose below 650 °C. Most of the processes that grew the metal burn the ligands of Ru, Rh or Ir, and none confirms the model's growth from a chloride, or of a silicide or an aluminide. The model also missed our pass mark on published processes for Co, Cu, Ni, Pt, W and four nitrides, with no silicide or aluminide among them. They were listed beforehand, but the model was then changed after runs on closely related cycles, and a few weren't calculated. In rev-vdW-DF2 it grew the metal in 13 of 15 that did (7 if every adsorbate crowds every other, and 4 in RPBE), though two of those were only a Cu precursor's own decomposition. The count stayed at 13 until more of nitrogen's steps were added, which made it 14, but that came after these results had been seen, so the gain is no test. It grew the metal in just 2 of 12 more that had been set aside as poorer tests. It grew a conducting nitride in 2 of 10 that did, and only from 450 °C. Of 28 that gave an oxide, another nitride or nothing, it wrongly grew the conductor in 11 (4 with that crowding), and nothing in 14. With O₂ or O₃ as the only co-reactant, all 12 processes of Co, Cu, Ni and W really gave oxides, but it gave the metal in 7. It was off by a mean 122 K (23% of the absolute temperature; +89 K with its sign) in 11 lowest reported temperatures of growth, most of all on the nitrides, against 79 K for guessing their median. In 11 temperatures of decomposition, many only bounds and none on Cu or Ni, it was off by 264 K (51%; +264 K), or 135 K (26%; +84 K) with graphite, against 66 K. Those figures count as 650 °C the 2 that didn't grow below that, and the 7 that didn't decompose (1 with graphite)."], "members": [{"member": "Co(CH2CHCH2)(CO)3", "note": "Any metal from the precursor by itself grows at this compound face's rates, though it would soon cover the face, so such growth may be false. The precursor's carbon has no sink in the model's main runs, so any that stays shuts the face, and limits the growth by assumption. A lack of deposition by the precursor alone, or a window's upper end, is therefore no sign that it's stable. Only bare C atoms and chains become graphite, so any other fragments can jam the face, and delay that by over 100 K.", "RPBE": 523.0}, {"member": "Co(CO)3(NO)", "note": "Any metal from the precursor by itself grows at this compound face's rates, though it would soon cover the face, so such growth may be false. The precursor's carbon has no sink in the model's main runs, so any that stays shuts the face, and limits the growth by assumption. A lack of deposition by the precursor alone, or a window's upper end, is therefore no sign that it's stable. Only bare C atoms and chains become graphite, so any other fragments can jam the face, and delay that by over 100 K. Near or below the simulated amounts of O*, DFT's layers rebuild the face or react, so their saturation is unsure, and a real face may go on reacting.", "RPBE": 598.0}, {"member": "Co(Me-amd)2", "note": "Perhaps lower in rev-vdW-DF2, optB88-vdW and RPBE. With shared crowding, 348 K. Any metal from the precursor by itself grows at this compound face's rates, though it would soon cover the face, so such growth may be false. As the precursor lands, a ligand already lets go of much of its hold on the metal, so its binding includes that, and its first barriers aren't those of the whole molecule. Whether a search finds such a form is partly chance, and can make similar precursors' binding differ by over 2 eV. The precursor's carbon has no sink in the model's main runs, so any that stays shuts the face, and limits the growth by assumption. A lack of deposition by the precursor alone, or a window's upper end, is therefore no sign that it's stable. In the other limit, if its carbon can also become graphite with no barrier, which may be too easy, the precursor alone first goes on depositing at 50 °C in rev-vdW-DF2. Only bare C atoms and chains become graphite, so any other fragments can jam the face, and delay that by over 100 K. Each functional takes free Co(Me-amd)2 at its own lowest spin, with 1 unpaired electron in rev-vdW-DF2, but 3 in r²SCAN+rVV10. On the face they all began from rev-vdW-DF2's spin, so one that favours another may bind it too weakly, by up to several tenths of an eV.", "rev-vdW-DF2": 323.0, "optB88-vdW": 323.0, "RPBE": 323.0}, {"member": "Co(acac)2", "note": "No temperature can be given in rev-vdW-DF2, r²SCAN+rVV10, optB88-vdW and RPBE. With shared crowding, 598 K. Any metal from the precursor by itself grows at this compound face's rates, though it would soon cover the face, so such growth may be false. The precursor's carbon has no sink in the model's main runs, so any that stays shuts the face, and limits the growth by assumption. A lack of deposition by the precursor alone, or a window's upper end, is therefore no sign that it's stable. In the other limit, if its carbon can also become graphite with no barrier, which may be too easy, the precursor alone still stops up to 650 °C in rev-vdW-DF2. Other residues, or fragments that don't reach bare C, can still shut the face, so that is no sign of stability either. Each functional takes free Co(acac)2 at its own lowest spin, with 1 unpaired electron in rev-vdW-DF2, but 3 in r²SCAN+rVV10. On the face they all began from rev-vdW-DF2's spin, so one that favours another may bind it too weakly, by up to several tenths of an eV."}, {"member": "Co(acac)3", "note": "No temperature can be given in RPBE. The precursor's carbon has no sink in the model's main runs, so any that stays shuts the face, and limits the growth by assumption. A lack of deposition by the precursor alone, or a window's upper end, is therefore no sign that it's stable. In the other limit, if its carbon can also become graphite with no barrier, which may be too easy, the precursor alone first goes on depositing at 325 °C in rev-vdW-DF2. Only bare C atoms and chains become graphite, so any other fragments can jam the face, and delay that by over 100 K.", "rev-vdW-DF2": 598.0, "r²SCAN+rVV10": 923.0, "optB88-vdW": 923.0}, {"member": "Co(iPr-amd)2", "note": "No temperature can be given in RPBE. Any metal from the precursor by itself grows at this compound face's rates, though it would soon cover the face, so such growth may be false. As the precursor lands, a ligand already lets go of much of its hold on the metal, so its binding includes that, and its first barriers aren't those of the whole molecule. Whether a search finds such a form is partly chance, and can make similar precursors' binding differ by over 2 eV. The precursor's carbon has no sink in the model's main runs, so any that stays shuts the face, and limits the growth by assumption. A lack of deposition by the precursor alone, or a window's upper end, is therefore no sign that it's stable. In the other limit, if its carbon can also become graphite with no barrier, which may be too easy, the precursor alone first goes on depositing at 100 °C in rev-vdW-DF2. Only bare C atoms and chains become graphite, so any other fragments can jam the face, and delay that by over 100 K. Each functional takes free Co(iPr-amd)2 at its own lowest spin, with 1 unpaired electron in rev-vdW-DF2, but 3 in r²SCAN+rVV10 and 3 in RPBE. On the face they all began from rev-vdW-DF2's spin, so one that favours another may bind it too weakly, by up to several tenths of an eV.", "rev-vdW-DF2": 373.0, "optB88-vdW": 598.0}, {"member": "Co(iPr-dad)2", "note": "No temperature can be given in RPBE. The precursor's carbon has no sink in the model's main runs, so any that stays shuts the face, and limits the growth by assumption. A lack of deposition by the precursor alone, or a window's upper end, is therefore no sign that it's stable. In the other limit, if its carbon can also become graphite with no barrier, which may be too easy, the precursor alone first goes on depositing at 275 °C in rev-vdW-DF2. Only bare C atoms and chains become graphite, so any other fragments can jam the face, and delay that by over 100 K.", "rev-vdW-DF2": 548.0, "r²SCAN+rVV10": 573.0, "optB88-vdW": 573.0}, {"member": "Co(tmeda)Cl2", "note": "Any metal from the precursor by itself grows at this compound face's rates, though it would soon cover the face, so such growth may be false. As the precursor lands, a ligand already lets go of much of its hold on the metal, so its binding includes that, and its first barriers aren't those of the whole molecule. Whether a search finds such a form is partly chance, and can make similar precursors' binding differ by over 2 eV. The precursor's carbon has no sink in the model's main runs, so any that stays shuts the face, and limits the growth by assumption. A lack of deposition by the precursor alone, or a window's upper end, is therefore no sign that it's stable. In the other limit, if its carbon can also become graphite with no barrier, which may be too easy, the precursor alone first goes on depositing at 525 °C in rev-vdW-DF2. Only bare C atoms and chains become graphite, so any other fragments can jam the face, and delay that by over 100 K.", "rev-vdW-DF2": 798.0, "r²SCAN+rVV10": 773.0, "optB88-vdW": 823.0, "RPBE": 873.0}, {"member": "Co2(CO)8", "note": "Perhaps lower in RPBE. Any metal from the precursor by itself grows at this compound face's rates, though it would soon cover the face, so such growth may be false. The precursor's carbon has no sink in the model's main runs, so any that stays shuts the face, and limits the growth by assumption. A lack of deposition by the precursor alone, or a window's upper end, is therefore no sign that it's stable. Only bare C atoms and chains become graphite, so any other fragments can jam the face, and delay that by over 100 K.", "rev-vdW-DF2": 398.0, "r²SCAN+rVV10": 398.0, "optB88-vdW": 398.0, "RPBE": 323.0}, {"member": "CoCp(CO)2", "note": "Any metal from the precursor by itself grows at this compound face's rates, though it would soon cover the face, so such growth may be false. The precursor's carbon has no sink in the model's main runs, so any that stays shuts the face, and limits the growth by assumption. A lack of deposition by the precursor alone, or a window's upper end, is therefore no sign that it's stable. In the other limit, if its carbon can also become graphite with no barrier, which may be too easy, the precursor alone first goes on depositing at 425 °C in rev-vdW-DF2. Only bare C atoms and chains become graphite, so any other fragments can jam the face, and delay that by over 100 K.", "r²SCAN+rVV10": 723.0, "optB88-vdW": 673.0, "RPBE": 598.0}, {"member": "CoCp2", "note": "With shared crowding, 648 K. Any metal from the precursor by itself grows at this compound face's rates, though it would soon cover the face, so such growth may be false. The precursor's carbon has no sink in the model's main runs, so any that stays shuts the face, and limits the growth by assumption. A lack of deposition by the precursor alone, or a window's upper end, is therefore no sign that it's stable. In the other limit, if its carbon can also become graphite with no barrier, which may be too easy, the precursor alone first goes on depositing at 400 °C in rev-vdW-DF2. Only bare C atoms and chains become graphite, so any other fragments can jam the face, and delay that by over 100 K.", "rev-vdW-DF2": 673.0, "r²SCAN+rVV10": 723.0, "optB88-vdW": 648.0, "RPBE": 923.0}]}, {"quantity": "the width of the film's window of self-limited growth up to 400 °C, in K (25 for each temperature in it)", "methods_and_checks": ["Our own mean-field simulations of thermal ALD on one face of the film, every 25 °C from 50 to 650 °C, with rate constants from plane-wave DFT: rev-vdW-DF2's structures and vibrations, and each functional's single points. Doses are 10 Pa of the precursor for 2 s and 100 Pa of each co-reactant for 10 s. optB88-vdW is close kin to rev-vdW-DF2, and RPBE has no dispersion, which can give a molecule a false barrier to landing. The model has only the film's own surface and buries free carbon only where a quantity says so, so it can miss the decomposition that ends a real window. It assumes that by-products never return, so that an uphill cycle can run, that a dose of Si or B limits itself, and that just one layer of a compound film can react in a cycle, and mixes freely. It also assumes that H and a co-reactant's own species don't crowd the precursor's, though in DFT's layers they do. Many windows rest on that, so a note gives rev-vdW-DF2's value with shared crowding where it differs. Each cycle has its own list of steps, whose choice can change a carbon-bearing precursor's growth hundreds of times, and decide whether there is any. A full layer can jam, since a step's products need their whole size in it, which can give a false lack of growth. Growth counts as the film's where it's near its composition, the precursor doesn't go on depositing with its residues, and no one foreign solid stays favoured, with over one atom a nm² of its foreign elements on the face, through all the doses (in unlimited growth, the precursor's) of the last cycle, or of most of the last ones where they swing. One usually is after some dose, so a real film may be impure. Growth doesn't count as self-limited where a longer dose of the precursor, or of a co-reactant with Al or Zn, was found to raise the deposit steeply, to several layers. All four functionals put every checked deposition from a halide, a carbonyl or RuO4 too far uphill, by about half of its enthalpy's mean size, so a lack of growth, or etching, may be false even where they agree. This model missed our pass mark against published processes (70% of each outcome right, and temperatures within 50 K, better than guessing their median and 75% in order). So did an earlier version, whose cases guided its changes. It ran at its own doses, on flat faces, and is fitted to no case, but wasn't built blind to any. Growth counted, self-limited or not, at any temperature that the paper tried, unless one foreign solid stayed favoured. The figures are rev-vdW-DF2's. Its new cases are too few for a pass. Of 6 processes that grew the metal, it grew it in 3, but all of those are just old cases with one more dose. In 6 that grew an oxide or a nitride, it grew no metal, but nothing else either. For 7 precursors, its temperatures of decomposition were a mean 219 K from the published ones (42% of the absolute temperature; +162 K with its sign), or 120 K (23%; +40 K) if their carbon can become graphite, against 85 K for guessing their median. Many of the published ones are only upper bounds, and one is disputed. On the old cases, which are no test of the changes, it grew the metal in 19 of the 24 that did (RPBE in 4, and rev-vdW-DF2 in 2 if every adsorbate crowds every other), and wrongly in 3 of the 11 that didn't. It was off by 78 K (16%; +58 K) in 18 lowest reported temperatures of growth, against 47 K for guessing, and by 267 K (50%; +255 K) in 8 of decomposition, or 126 K (24%; +37 K) with graphite, against 86 K. Temperatures outside 50 to 650 °C count as those ends, and without graphite 9 of the 15 precursors didn't decompose below 650 °C. Most of the processes that grew the metal burn the ligands of Ru, Rh or Ir, and none confirms the model's growth from a chloride, or of a silicide or an aluminide. The model also missed our pass mark on published processes for Co, Cu, Ni, Pt, W and four nitrides, with no silicide or aluminide among them. They were listed beforehand, but the model was then changed after runs on closely related cycles, and a few weren't calculated. In rev-vdW-DF2 it grew the metal in 13 of 15 that did (7 if every adsorbate crowds every other, and 4 in RPBE), though two of those were only a Cu precursor's own decomposition. The count stayed at 13 until more of nitrogen's steps were added, which made it 14, but that came after these results had been seen, so the gain is no test. It grew the metal in just 2 of 12 more that had been set aside as poorer tests. It grew a conducting nitride in 2 of 10 that did, and only from 450 °C. Of 28 that gave an oxide, another nitride or nothing, it wrongly grew the conductor in 11 (4 with that crowding), and nothing in 14. With O₂ or O₃ as the only co-reactant, all 12 processes of Co, Cu, Ni and W really gave oxides, but it gave the metal in 7. It was off by a mean 122 K (23% of the absolute temperature; +89 K with its sign) in 11 lowest reported temperatures of growth, most of all on the nitrides, against 79 K for guessing their median. In 11 temperatures of decomposition, many only bounds and none on Cu or Ni, it was off by 264 K (51%; +264 K), or 135 K (26%; +84 K) with graphite, against 66 K. Those figures count as 650 °C the 2 that didn't grow below that, and the 7 that didn't decompose (1 with graphite)."], "members": [{"member": "Co(CH2CHCH2)(CO)3", "note": "At 375 °C in r²SCAN+rVV10; 275 °C in RPBE the deposit's ratio of Si to Co is over an eighth off 1, so some or all of it is another silicide or the metal, though it counts as CoSi. Any metal from the precursor by itself grows at this compound face's rates, though it would soon cover the face, so such growth may be false. The precursor's carbon has no sink in the model's main runs, so any that stays shuts the face, and limits the growth by assumption. A lack of deposition by the precursor alone, or a window's upper end, is therefore no sign that it's stable. Only bare C atoms and chains become graphite, so any other fragments can jam the face, and delay that by over 100 K. Growth counts as self-limited at 375 to 425 °C in RPBE, though it's unlimited at a lower temperature. Only thresholds tell the two apart, so it may still rise in step with the dose.", "rev-vdW-DF2": 0.0, "optB88-vdW": 0.0}, {"member": "Co(CO)3(NO)", "note": "Any metal from the precursor by itself grows at this compound face's rates, though it would soon cover the face, so such growth may be false. The precursor's carbon has no sink in the model's main runs, so any that stays shuts the face, and limits the growth by assumption. A lack of deposition by the precursor alone, or a window's upper end, is therefore no sign that it's stable. Only bare C atoms and chains become graphite, so any other fragments can jam the face, and delay that by over 100 K. Growth counts as self-limited at 350 to 425 °C in optB88-vdW, but may not be saturated, since at up to 100 K less the deposit rises steeply with a longer dose. Such swings need the model's uniform layer, and may not be real. Near or below the simulated amounts of O*, DFT's layers rebuild the face or react, so their saturation is unsure, and a real face may go on reacting.", "rev-vdW-DF2": 0.0, "optB88-vdW": 0.0, "RPBE": 0.0}, {"member": "Co(Me-amd)2", "note": "Any metal from the precursor by itself grows at this compound face's rates, though it would soon cover the face, so such growth may be false. As the precursor lands, a ligand already lets go of much of its hold on the metal, so its binding includes that, and its first barriers aren't those of the whole molecule. Whether a search finds such a form is partly chance, and can make similar precursors' binding differ by over 2 eV. The precursor's carbon has no sink in the model's main runs, so any that stays shuts the face, and limits the growth by assumption. A lack of deposition by the precursor alone, or a window's upper end, is therefore no sign that it's stable. In the other limit, if its carbon can also become graphite with no barrier, which may be too easy, the precursor alone first goes on depositing at 50 °C in rev-vdW-DF2. Only bare C atoms and chains become graphite, so any other fragments can jam the face, and delay that by over 100 K. Each functional takes free Co(Me-amd)2 at its own lowest spin, with 1 unpaired electron in rev-vdW-DF2, but 3 in r²SCAN+rVV10. On the face they all began from rev-vdW-DF2's spin, so one that favours another may bind it too weakly, by up to several tenths of an eV.", "rev-vdW-DF2": 0.0, "optB88-vdW": 0.0, "RPBE": 0.0}, {"member": "Co(acac)2", "note": "Any metal from the precursor by itself grows at this compound face's rates, though it would soon cover the face, so such growth may be false. The precursor's carbon has no sink in the model's main runs, so any that stays shuts the face, and limits the growth by assumption. A lack of deposition by the precursor alone, or a window's upper end, is therefore no sign that it's stable. In the other limit, if its carbon can also become graphite with no barrier, which may be too easy, the precursor alone still stops up to 650 °C in rev-vdW-DF2. Other residues, or fragments that don't reach bare C, can still shut the face, so that is no sign of stability either. Each functional takes free Co(acac)2 at its own lowest spin, with 1 unpaired electron in rev-vdW-DF2, but 3 in r²SCAN+rVV10. On the face they all began from rev-vdW-DF2's spin, so one that favours another may bind it too weakly, by up to several tenths of an eV. At 275 °C in rev-vdW-DF2 the cycles don't settle, but swing, and their mean is given. Such swings need the model's uniform layer, and may not be real. In rev-vdW-DF2 at 350 °C a dose converts or removes nearly all of the main solid in the one layer within reach, so with a deeper reach it might go on.", "rev-vdW-DF2": 0.0, "optB88-vdW": 0.0, "RPBE": 0.0}, {"member": "Co(acac)3", "note": "With shared crowding, 0 K. The precursor's own deposition leaves 0 K of rev-vdW-DF2's window if its carbon can also become graphite with no barrier. At 325 °C rev-vdW-DF2 favours solid SiO2 after Co(acac)3, by 0.79 eV an atom; and C after Si2Cl6, by 0.70 eV an atom. The model keeps such atoms on top, for another dose to remove, so a real film may be less pure, or that solid. The precursor's carbon has no sink in the model's main runs, so any that stays shuts the face, and limits the growth by assumption. A lack of deposition by the precursor alone, or a window's upper end, is therefore no sign that it's stable. In the other limit, if its carbon can also become graphite with no barrier, which may be too easy, the precursor alone first goes on depositing at 325 °C in rev-vdW-DF2. Only bare C atoms and chains become graphite, so any other fragments can jam the face, and delay that by over 100 K. ", "rev-vdW-DF2": 25.0, "optB88-vdW": 0.0, "RPBE": 0.0}, {"member": "Co(iPr-amd)2", "note": "At 300 °C in r²SCAN+rVV10 the deposit's ratio of Si to Co is over an eighth off 1, so some or all of it is another silicide or the metal, though it counts as CoSi. Any metal from the precursor by itself grows at this compound face's rates, though it would soon cover the face, so such growth may be false. As the precursor lands, a ligand already lets go of much of its hold on the metal, so its binding includes that, and its first barriers aren't those of the whole molecule. Whether a search finds such a form is partly chance, and can make similar precursors' binding differ by over 2 eV. The precursor's carbon has no sink in the model's main runs, so any that stays shuts the face, and limits the growth by assumption. A lack of deposition by the precursor alone, or a window's upper end, is therefore no sign that it's stable. In the other limit, if its carbon can also become graphite with no barrier, which may be too easy, the precursor alone first goes on depositing at 100 °C in rev-vdW-DF2. Only bare C atoms and chains become graphite, so any other fragments can jam the face, and delay that by over 100 K. Each functional takes free Co(iPr-amd)2 at its own lowest spin, with 1 unpaired electron in rev-vdW-DF2, but 3 in r²SCAN+rVV10 and 3 in RPBE. On the face they all began from rev-vdW-DF2's spin, so one that favours another may bind it too weakly, by up to several tenths of an eV. Only thresholds tell the two apart, so it may still rise in step with the dose. ", "rev-vdW-DF2": 0.0, "optB88-vdW": 0.0, "RPBE": 0.0}, {"member": "Co(iPr-dad)2", "note": "With shared crowding, 0 K. The precursor's own deposition leaves 75 K of rev-vdW-DF2's window if its carbon can also become graphite with no barrier. At 275 °C rev-vdW-DF2 favours solid C after Co(iPr-dad)2, by 0.93 eV an atom; and C after Si2Cl6, by 0.88 eV an atom. The model keeps such atoms on top, for another dose to remove, so a real film may be less pure, or that solid. At 275 to 325 °C in r²SCAN+rVV10 the deposit's ratio of Si to Co is over an eighth off 1, so some or all of it is another silicide or the metal, though it counts as CoSi. The precursor's carbon has no sink in the model's main runs, so any that stays shuts the face, and limits the growth by assumption. A lack of deposition by the precursor alone, or a window's upper end, is therefore no sign that it's stable. In the other limit, if its carbon can also become graphite with no barrier, which may be too easy, the precursor alone first goes on depositing at 275 °C in rev-vdW-DF2. Only bare C atoms and chains become graphite, so any other fragments can jam the face, and delay that by over 100 K.", "rev-vdW-DF2": 125.0, "optB88-vdW": 100.0, "RPBE": 0.0}, {"member": "Co(tmeda)Cl2", "note": "With shared crowding, 0 K. At 350 °C rev-vdW-DF2 favours solid C after Co(tmeda)Cl2, by 1.08 eV an atom; and C after Si2Cl6, by 0.94 eV an atom. The model keeps such atoms on top, for another dose to remove, so a real film may be less pure, or that solid. At 250 to 275 °C in r²SCAN+rVV10 the deposit's ratio of Si to Co is over an eighth off 1, so some or all of it is another silicide or the metal, though it counts as CoSi. Any metal from the precursor by itself grows at this compound face's rates, though it would soon cover the face, so such growth may be false. As the precursor lands, a ligand already lets go of much of its hold on the metal, so its binding includes that, and its first barriers aren't those of the whole molecule. Whether a search finds such a form is partly chance, and can make similar precursors' binding differ by over 2 eV. The precursor's carbon has no sink in the model's main runs, so any that stays shuts the face, and limits the growth by assumption. A lack of deposition by the precursor alone, or a window's upper end, is therefore no sign that it's stable. In the other limit, if its carbon can also become graphite with no barrier, which may be too easy, the precursor alone first goes on depositing at 525 °C in rev-vdW-DF2. Only bare C atoms and chains become graphite, so any other fragments can jam the face, and delay that by over 100 K. In rev-vdW-DF2 at 325 to 400 °C a dose converts or removes nearly all of the main solid in the one layer within reach, so with a deeper reach it might go on.", "rev-vdW-DF2": 125.0, "RPBE": 0.0}, {"member": "Co2(CO)8", "note": "Any metal from the precursor by itself grows at this compound face's rates, though it would soon cover the face, so such growth may be false. The precursor's carbon has no sink in the model's main runs, so any that stays shuts the face, and limits the growth by assumption. A lack of deposition by the precursor alone, or a window's upper end, is therefore no sign that it's stable. Only bare C atoms and chains become graphite, so any other fragments can jam the face, and delay that by over 100 K.", "rev-vdW-DF2": 0.0, "optB88-vdW": 0.0, "RPBE": 0.0}, {"member": "CoCl2", "note": "With shared crowding, 0 K. For this halide the functionals may err downhill. rev-vdW-DF2's enthalpy of 1/2 [CoCl2]2(g) → Co(s) + Cl2(g) at 25 °C is 0.99 eV, 40% under ωB97M-V's 1.66 (which uses the metal's measured sublimation), and optB88-vdW's is near it. So their growth, above all by the precursor alone, may be false or begin too cold. Any metal from the precursor by itself grows at this compound face's rates, though it would soon cover the face, so such growth may be false. The model doesn't let it, so any growth there may be false. Growth counts as self-limited at 375 to 600 °C in r²SCAN+rVV10, though it's unlimited at a lower temperature. Only thresholds tell the two apart, so it may still rise in step with the dose. In rev-vdW-DF2 at 250 to 400 °C a dose converts or removes nearly all of the main solid in the one layer within reach, so with a deeper reach it might go on.", "RPBE": 0.0}, {"member": "CoCp(CO)2", "note": "With shared crowding, 0 K. At 300 °C rev-vdW-DF2 favours solid C after CoCp(CO)2, by 1.27 eV an atom; and C after Si2Cl6, by 1.41 eV an atom. The model keeps such atoms on top, for another dose to remove, so a real film may be less pure, or that solid. Any metal from the precursor by itself grows at this compound face's rates, though it would soon cover the face, so such growth may be false. The precursor's carbon has no sink in the model's main runs, so any that stays shuts the face, and limits the growth by assumption. A lack of deposition by the precursor alone, or a window's upper end, is therefore no sign that it's stable. In the other limit, if its carbon can also become graphite with no barrier, which may be too easy, the precursor alone first goes on depositing at 425 °C in rev-vdW-DF2. Only bare C atoms and chains become graphite, so any other fragments can jam the face, and delay that by over 100 K. ", "rev-vdW-DF2": 25.0, "optB88-vdW": 0.0, "RPBE": 25.0}, {"member": "CoCp2", "note": "At 325 °C rev-vdW-DF2 favours solid C after CoCp2, by 1.19 eV an atom; and C after Si2Cl6, by 1.37 eV an atom. The model keeps such atoms on top, for another dose to remove, so a real film may be less pure, or that solid. Any metal from the precursor by itself grows at this compound face's rates, though it would soon cover the face, so such growth may be false. The precursor's carbon has no sink in the model's main runs, so any that stays shuts the face, and limits the growth by assumption. A lack of deposition by the precursor alone, or a window's upper end, is therefore no sign that it's stable. In the other limit, if its carbon can also become graphite with no barrier, which may be too easy, the precursor alone first goes on depositing at 400 °C in rev-vdW-DF2. Only bare C atoms and chains become graphite, so any other fragments can jam the face, and delay that by over 100 K. ", "rev-vdW-DF2": 25.0, "optB88-vdW": 0.0, "RPBE": 0.0}, {"member": "CoH(PF3)4", "note": "Any metal from the precursor by itself grows at this compound face's rates, though it would soon cover the face, so such growth may be false. In rev-vdW-DF2 at 350 °C a dose converts or removes nearly all of the main solid in the one layer within reach, so with a deeper reach it might go on.", "rev-vdW-DF2": 0.0, "optB88-vdW": 0.0, "RPBE": 0.0}]}]}